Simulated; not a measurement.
{"material": "P31c Si₃N₄(10-10) on Cmc2₁ ZrGeTe₄(010)", "family": "junctions of semiconductors and insulators", "design": {"substrate": "ZrGeTe4", "film": "Si3N4 P31c", "fit": 1}, "method": "One abrupt interface between two stoichiometric slabs in vacuum, at 0 K, with the film strained to the substrate. Indices are on the axes of each space group's standard setting. Each crystal was relaxed beforehand in r²SCAN+rVV10 in VASP. The learned potential PET-MAD ranked its faces and endings, and with D3 chose the arrangement, and but for magnetic metals and some other magnets set the film's thinning and inner displacements and each slab's far face, which DFT holds as they are. r²SCAN+rVV10 in our DFT code (PAW, 480 eV, dipole correction) relaxed up to 6 Å on each side of the interface, and the same atoms of each slab alone, for up to three pairs of endings. The values are those of the pair with the highest work of separation less the cost of its two cuts, which is the potential's less what the bare slabs gain in DFT. Band edges are those of the unstrained bulk crystals in HSE06, plus any spin–orbit shift from r²SCAN in VASP, lined up by the atoms' potentials in each slab's middle, and followed to the interface along any field there.", "check_against_measurements": {"summary": "The valence offsets were compared with published measurements on 103 pairs, whatever face was measured, and the conduction offsets on 40, many of them derived from measured gaps. They were 0.91 and 0.93 eV off (root mean square). Half of the valence offsets were within 0.38 eV, but 19 missed by over 1 eV, and the worst by 3.9 eV. Sorted afterwards, those with a face that is said to be made neutral by a partly filled plane, or with a warning of a field, did no better than predicting no change, and those with a gap of over 6 eV were about 1.2 eV off. The work and the dipole are unchecked. About a fifth of the library was added after this comparison: most of its magnets, ordered alloys and semimetals, every crystal of over 24 atoms, and those with Pr, Nd or a noble gas.", "properties": {"valence offset": {"bar": "missed, with a mean error in a change of 0.92 eV, against a bar of 0.35 and 1.76 for predicting no change", "least_change_taken_as_resolved": "0.95 eV"}, "conduction offset": {"bar": "missed, with a mean error in a change of 0.70 eV, against a bar of 0.35 and 1.42 for predicting no change", "least_change_taken_as_resolved": "0.95 eV"}}}, "known_limit": "Our DFT code often warns that a k-mesh, which is shifted off Γ, lacks the crystal's symmetry. For 107 bulk crystals with that warning, the HSE06 gaps were within 0.1 eV of VASP's. Its effect on the slabs is untested.", "warnings": ["Spin–orbit coupling may close or invert ZrGeTe₄'s gap, which these edges don't allow for, so they may be out by a few tenths of an eV.", "Only those faces of Si₃N₄ that have small cells were tried, so it may have one of lower energy.", "Nothing tests how far the two crystals would react in time, or whether this interface could be grown. Other faces, endings or oxygen contents can give very different values."], "caution": "Some of these results are doubtful; see the notes after them.", "substrate": {"formula": "ZrGeTe4", "space_group": "Cmc2_1", "lattice_lengths_A": [3.995, 16.255, 11.091], "face": "(010)", "cells_in_the_ending": 1, "outer_planes_before_relaxing": "Te, Te at 1.3 Å, Te at 1.7 Å, Zr at 2.2 Å", "on_the_relaxed_bare_face": "each element's outermost atom lies at a depth of 0.0 Å for Te, 2.2 Å for Zr and 3.4 Å for Ge", "hse06_gap_eV": 0.64, "r2scan_rvv10_gap_without_spin_orbit_coupling_eV": 0.45, "spin_orbit_coupling_included": true, "bare_ionisation_energy_eV": 4.75, "bare_electron_affinity_eV": 4.12}, "film": {"formula": "Si3N4", "space_group": "P31c", "lattice_lengths_A": [7.744, 7.744, 5.614], "face": "(10-10)", "cells_in_the_ending": 1, "outer_planes_before_relaxing": "Si, SiN at 0.7 Å, N₄ at 1.2 Å, Si at 1.7 Å (the cut goes through a plane of Si₂, and leaves it partly filled, with Si)", "on_the_relaxed_bare_face": "each element's outermost atom lies at a depth of 0.0 Å for Si and 0.2 Å for N", "note": "The lattice lengths are the unstrained crystal's, and the bare levels the strained film's.", "hse06_gap_eV": 6.14, "r2scan_rvv10_gap_without_spin_orbit_coupling_eV": 5.31, "spin_orbit_coupling_included": false, "bare_ionisation_energy_eV": 6.69, "bare_electron_affinity_eV": 0.54}, "fit": "2 cells of Si₃N₄(10-10) on 2 of ZrGeTe₄(010), with [1-210] along [100], in 88.6 Å² and 240 atoms; the film is strained by +3.2% and −1.2% in the plane and −0.7% along its normal", "values": {"valence_offset_eV": -1.24, "conduction_offset_eV": 4.27, "work_of_separation_J_per_m2": 0.59, "shortest_distance_across_A": 2.03, "interface_dipole_eV": 0.69, "alignment": "straddling (type I), with the lower conduction edge in ZrGeTe₄ and the higher valence edge in ZrGeTe₄"}, "standard_errors": {}, "definitions": {"valence_offset_eV": "The film's valence edge less the substrate's.", "conduction_offset_eV": "The film's conduction edge less the substrate's.", "work_of_separation_J_per_m2": "The energy to part the interface into two relaxed slabs, with the film still strained.", "shortest_distance_across_A": "The shortest distance between an atom of the substrate and one of the film.", "interface_dipole_eV": "How far joining raises the film's levels against the substrate's, from where a common vacuum level puts them."}, "search": ["the learned potential PET-MAD, with D3's dispersion, relaxed 32 placings of 2 pairs of endings, and has a work of separation of 0.69 J/m² for this one", "ZrGeTe₄ ends, before relaxing and in one cell of its face, in Te, Te at 1.3 Å, Te at 1.7 Å, Zr at 2.2 Å", "Si₃N₄ ends, before relaxing and in one cell of its face, in Si, SiN at 0.7 Å, N₄ at 1.2 Å, Si at 1.7 Å (the cut goes through a plane of Si₂, and leaves it partly filled, with Si)"], "other_endings": ["in the same DFT with Si₃N₄ ending in N₂, Si₂N at 0.5 Å, Si at 1.1 Å, Si at 1.7 Å (the cut goes through a plane of N₄, and leaves it partly filled, with N₂), which ranks 0.55 J/m² behind: valence offset −2.69 eV, conduction offset +2.81 eV, dipole +1.47 eV and work of separation 0.52 J/m², with a bare ionisation energy of 8.92 eV for Si₃N₄ and N–Te nearest across (its joined cell's furthest atom, of N, moved 1.28 Å; less sure, for states deep in a bare slab's gap, a rearranged joined cell and a rearranged bare slab)"], "bonding": "shortest distance across 2.03 Å (N–Te, the film's atom first); contacts within 1.17 times their covalent radii and 0.7 Å of both atoms' shortest: N–Te 1.1 per nm² at 2.03 Å, Si–Te 2.3 per nm² at 2.62–2.66 Å", "structure": {"cell_A": [[7.99, 0.0, 0.0], [0.0, 11.091, 0.0], [0.0, 0.0, 57.6]], "symbols": "Te Te Te Zr Te Ge Ge Te Zr Te Te Te Te Te Te Zr Te Ge Ge Te Zr Te Te Te Te Te Te Zr Te Ge Ge Te Zr Te Te Te Te Te Te Zr Te Ge Ge Te Zr Te Te Te Te Te Te Zr Te Ge Ge Te Zr Te Te Te Te Te Te Zr Te Ge Ge Te Zr Te Te Te Si Si N N N N N Si Si Si Si N N N N N N Si Si Si Si N N N N N Si Si Si Si N N N N N Si Si Si Si N N N N N N Si Si Si Si N N N N N Si Si Si Si N N N N N Si Si Si Si N N N N N N Si Si Si Si N N N N N Si Si Si Si N N N N N Si Si Si Si N N N N N N Si Si Si Si N N N N N Si Si Si Si N N N N N Si Si Si Si N N N N N N Si Si Si Si N N N N N Si Si Si Si N N N N N Si Si Si Si N N N N N N Si Si Si Si N N N N N Si Si", "substrate_atoms": 72, "positions_from_the_learned_potential_A": [[4.0, 10.73, 6.76], [4.0, 2.08, 8.0], [1.99, 8.04, 8.35], [2.0, 0.02, 8.88], [2.0, 4.7, 10.0], [3.99, 7.69, 10.11], [2.0, 2.13, 10.8], [4.0, 10.26, 10.92], [4.0, 5.55, 12.02], [4.0, 2.52, 12.54], [2.0, 7.61, 12.87], [2.0, 5.22, 14.21], [2.0, 10.76, 14.8], [2.0, 2.07, 16.13], [0.0, 8.07, 16.47], [4.0, 0.01, 16.98], [0.0, 4.7, 18.12], [2.0, 7.66, 18.22], [0.0, 2.12, 18.92], [2.0, 10.24, 19.02], [2.0, 5.55, 20.15], [2.0, 2.52, 20.67], [4.0, 7.61, 21.0], [4.0, 5.22, 22.33], [4.0, 10.76, 22.93], [4.0, 2.07, 24.26], [2.0, 8.07, 24.59], [1.99, 0.0, 25.05], [1.98, 4.71, 26.24], [4.0, 7.73, 26.35], [1.97, 2.1, 26.92], [3.97, 10.28, 27.13], [4.02, 5.53, 28.25], [3.9, 2.47, 28.72], [2.01, 7.48, 29.26], [1.94, 5.02, 30.53], [0.01, 10.73, 6.76], [0.0, 2.08, 8.0], [5.99, 8.04, 8.35], [5.99, 0.02, 8.88], [5.99, 4.7, 10.0], [7.99, 7.69, 10.11], [5.99, 2.13, 10.8], [0.0, 10.26, 10.92], [7.99, 5.55, 12.02], [7.99, 2.52, 12.54], [5.99, 7.61, 12.87], [5.99, 5.22, 14.21], [5.99, 10.76, 14.8], [5.99, 2.07, 16.13], [4.0, 8.07, 16.47], [7.99, 0.01, 16.98], [4.0, 4.7, 18.12], [5.99, 7.66, 18.22], [4.0, 2.12, 18.92], [5.99, 10.24, 19.02], [5.99, 5.55, 20.15], [5.99, 2.52, 20.67], [7.99, 7.61, 21.0], [7.99, 5.22, 22.33], [7.99, 10.76, 22.93], [7.99, 2.07, 24.26], [5.99, 8.07, 24.59], [5.99, 0.0, 25.1], [5.99, 4.73, 26.18], [7.99, 7.72, 26.37], [5.97, 2.16, 26.97], [0.03, 10.28, 27.13], [7.97, 5.52, 28.31], [0.04, 2.45, 28.72], [6.04, 7.77, 29.19], [5.93, 4.59, 30.11], [6.3, 5.35, 50.84], [7.94, 8.25, 50.19], [6.62, 9.26, 50.69], [7.2, 6.63, 50.37], [1.45, 8.66, 50.54], [4.68, 10.78, 50.38], [4.04, 7.95, 50.01], [5.1, 9.17, 49.76], [4.17, 6.44, 49.24], [7.12, 6.5, 48.55], [2.43, 8.23, 49.29], [2.57, 6.54, 48.59], [7.86, 8.0, 48.39], [5.5, 9.29, 48.08], [5.48, 6.45, 48.08], [0.03, 10.7, 48.07], [2.67, 9.4, 47.96], [1.75, 5.34, 47.66], [7.15, 9.28, 47.55], [4.14, 9.27, 47.02], [5.17, 6.47, 46.39], [4.21, 10.66, 46.0], [4.26, 7.88, 46.01], [1.51, 5.64, 45.92], [7.24, 9.36, 45.84], [6.69, 6.57, 45.53], [7.9, 5.33, 45.28], [2.89, 5.33, 44.92], [6.88, 8.11, 44.7], [3.9, 8.1, 44.34], [2.7, 9.35, 44.09], [3.25, 6.59, 43.78], [5.5, 8.41, 43.69], [0.29, 10.64, 43.6], [0.2, 7.88, 43.57], [1.21, 9.23, 43.19], [0.15, 6.47, 42.58], [3.18, 6.46, 42.05], [5.72, 8.07, 42.01], [6.57, 6.56, 41.79], [4.04, 7.87, 41.51], [1.53, 9.23, 41.48], [1.52, 6.46, 41.48], [4.04, 10.64, 41.46], [6.57, 9.33, 41.17], [5.72, 5.3, 40.95], [3.18, 9.23, 40.91], [0.16, 9.24, 40.39], [1.21, 6.46, 39.77], [0.2, 10.66, 39.39], [0.29, 7.87, 39.36], [5.5, 5.64, 39.26], [3.25, 9.36, 39.18], [2.7, 6.57, 38.87], [3.9, 5.33, 38.62], [6.89, 5.33, 38.26], [2.89, 8.11, 38.04], [7.9, 8.1, 37.68], [6.7, 9.35, 37.43], [7.28, 6.57, 37.13], [1.52, 8.4, 37.0], [4.27, 10.66, 36.94], [4.21, 7.89, 36.97], [5.19, 9.25, 36.54], [4.15, 6.5, 35.96], [7.17, 6.51, 35.42], [1.73, 8.14, 35.27], [2.66, 6.64, 35.02], [0.03, 7.91, 34.86], [5.47, 9.21, 34.86], [5.51, 6.52, 34.93], [7.82, 10.73, 34.49], [2.58, 9.31, 34.32], [2.46, 5.4, 33.81], [7.09, 9.22, 34.26], [4.18, 9.23, 33.66], [5.11, 6.49, 33.25], [4.04, 10.77, 32.94], [4.64, 7.99, 32.55], [1.42, 5.74, 32.46], [7.12, 9.37, 32.5], [6.63, 6.54, 32.41], [7.8, 5.41, 32.85], [6.23, 8.11, 31.78], [6.3, 10.9, 50.84], [7.94, 2.71, 50.19], [6.62, 3.72, 50.69], [7.2, 1.08, 50.37], [1.45, 3.11, 50.54], [4.68, 5.23, 50.38], [4.04, 2.41, 50.01], [5.1, 3.63, 49.76], [4.17, 0.89, 49.24], [7.12, 0.95, 48.55], [2.43, 2.68, 49.29], [2.57, 1.0, 48.59], [7.86, 2.45, 48.39], [5.5, 3.74, 48.08], [5.48, 0.9, 48.08], [0.03, 5.15, 48.07], [2.67, 3.85, 47.96], [1.75, 10.88, 47.66], [7.15, 3.74, 47.55], [4.14, 3.72, 47.02], [5.17, 0.92, 46.39], [4.21, 5.11, 46.0], [4.26, 2.34, 46.01], [1.51, 0.09, 45.92], [7.24, 3.81, 45.84], [6.69, 1.03, 45.53], [7.9, 10.88, 45.28], [2.89, 10.88, 44.92], [6.88, 2.56, 44.7], [3.9, 2.56, 44.34], [2.7, 3.8, 44.09], [3.25, 1.04, 43.78], [5.5, 2.86, 43.69], [0.29, 5.1, 43.6], [0.2, 2.34, 43.57], [1.21, 3.69, 43.19], [0.15, 0.92, 42.58], [3.18, 0.91, 42.05], [5.72, 2.53, 42.01], [6.57, 1.01, 41.79], [4.04, 2.32, 41.51], [1.53, 3.69, 41.48], [1.52, 0.92, 41.48], [4.04, 5.09, 41.46], [6.57, 3.79, 41.17], [5.72, 10.85, 40.95], [3.18, 3.68, 40.91], [0.16, 3.69, 40.39], [1.21, 0.91, 39.77], [0.2, 5.11, 39.39], [0.29, 2.33, 39.36], [5.5, 0.09, 39.26], [3.25, 3.81, 39.18], [2.7, 1.03, 38.87], [3.9, 10.88, 38.62], [6.89, 10.88, 38.26], [2.89, 2.56, 38.04], [7.9, 2.56, 37.68], [6.7, 3.8, 37.43], [7.27, 1.02, 37.12], [1.52, 2.85, 37.01], [4.25, 5.11, 36.95], [4.2, 2.33, 36.96], [5.17, 3.69, 36.57], [4.15, 0.94, 35.91], [7.16, 0.91, 35.39], [1.75, 2.51, 35.3], [2.67, 1.06, 34.99], [0.05, 2.33, 34.93], [5.5, 3.68, 34.91], [5.51, 0.98, 34.86], [7.91, 5.2, 34.61], [2.6, 3.74, 34.39], [2.42, 11.0, 33.61], [7.15, 3.66, 34.42], [4.22, 3.66, 33.73], [5.13, 0.92, 33.16], [4.03, 5.22, 33.02], [4.66, 2.5, 32.57], [1.42, 0.31, 32.36], [7.24, 3.78, 32.69], [6.59, 1.01, 32.19], [7.87, 11.01, 32.67], [6.25, 2.67, 31.85]], "relaxed_positions_A": [[4.0, 10.73, 6.76], [4.0, 2.08, 8.0], [1.99, 8.04, 8.35], [2.0, 0.02, 8.88], [2.0, 4.7, 10.0], [3.99, 7.69, 10.11], [2.0, 2.13, 10.8], [4.0, 10.26, 10.92], [4.0, 5.55, 12.02], [4.0, 2.52, 12.54], [2.0, 7.61, 12.87], [2.0, 5.22, 14.21], [2.0, 10.76, 14.8], [2.0, 2.07, 16.13], [0.0, 8.07, 16.47], [4.0, 0.01, 16.98], [0.0, 4.7, 18.12], [2.0, 7.66, 18.22], [0.0, 2.12, 18.92], [2.0, 10.24, 19.02], [2.0, 5.55, 20.15], [2.0, 2.52, 20.67], [4.0, 7.61, 21.0], [4.0, 5.22, 22.33], [4.0, 10.76, 22.93], [4.0, 2.07, 24.26], [2.0, 8.07, 24.59], [2.0, 0.0, 25.07], [2.01, 4.71, 26.33], [4.01, 7.72, 26.35], [1.98, 2.08, 26.96], [3.98, 10.27, 27.14], [4.15, 5.5, 28.22], [3.9, 2.48, 28.78], [2.1, 7.44, 29.27], [1.98, 5.12, 30.72], [0.01, 10.73, 6.76], [0.0, 2.08, 8.0], [5.99, 8.04, 8.35], [5.99, 0.02, 8.88], [5.99, 4.7, 10.0], [7.99, 7.69, 10.11], [5.99, 2.13, 10.8], [0.0, 10.26, 10.92], [7.99, 5.55, 12.02], [7.99, 2.52, 12.54], [5.99, 7.61, 12.87], [5.99, 5.22, 14.21], [5.99, 10.76, 14.8], [5.99, 2.07, 16.13], [4.0, 8.07, 16.47], [7.99, 0.01, 16.98], [4.0, 4.7, 18.12], [5.99, 7.66, 18.22], [4.0, 2.12, 18.92], [5.99, 10.24, 19.02], [5.99, 5.55, 20.15], [5.99, 2.52, 20.67], [7.99, 7.61, 21.0], [7.99, 5.22, 22.33], [7.99, 10.76, 22.93], [7.99, 2.07, 24.26], [5.99, 8.07, 24.59], [5.99, 0.01, 25.13], [6.08, 4.75, 26.2], [8.0, 7.71, 26.39], [5.99, 2.18, 27.07], [0.02, 10.29, 27.14], [7.96, 5.54, 28.39], [0.07, 2.47, 28.79], [6.08, 7.8, 29.22], [5.93, 4.6, 30.18], [6.23, 5.34, 50.93], [7.87, 8.24, 50.28], [6.55, 9.25, 50.78], [7.13, 6.62, 50.46], [1.39, 8.65, 50.63], [4.61, 10.76, 50.46], [3.97, 7.94, 50.1], [5.03, 9.16, 49.84], [4.1, 6.43, 49.33], [7.05, 6.49, 48.64], [2.36, 8.21, 49.38], [2.51, 6.53, 48.68], [7.79, 7.98, 48.48], [5.43, 9.28, 48.17], [5.41, 6.43, 48.16], [-0.04, 10.68, 48.16], [2.6, 9.39, 48.04], [1.68, 5.32, 47.75], [7.08, 9.27, 47.64], [4.07, 9.26, 47.11], [5.11, 6.45, 46.48], [4.14, 10.64, 46.09], [4.19, 7.87, 46.1], [1.44, 5.62, 46.01], [7.17, 9.35, 45.93], [6.63, 6.56, 45.62], [7.83, 5.32, 45.37], [2.82, 5.32, 45.01], [6.82, 8.09, 44.79], [3.84, 8.09, 44.43], [2.64, 9.33, 44.18], [3.18, 6.58, 43.87], [5.43, 8.4, 43.78], [0.22, 10.63, 43.69], [0.14, 7.87, 43.66], [1.14, 9.22, 43.28], [0.09, 6.45, 42.66], [3.11, 6.44, 42.14], [5.65, 8.06, 42.1], [6.5, 6.54, 41.88], [3.98, 7.85, 41.59], [1.46, 9.22, 41.57], [1.46, 6.45, 41.57], [3.98, 10.62, 41.55], [6.5, 9.32, 41.25], [5.65, 5.29, 41.03], [3.11, 9.22, 40.99], [0.09, 9.23, 40.48], [1.14, 6.45, 39.86], [0.14, 10.64, 39.48], [0.23, 7.86, 39.45], [5.43, 5.62, 39.35], [3.18, 9.35, 39.26], [2.63, 6.56, 38.95], [3.83, 5.32, 38.71], [6.82, 5.32, 38.34], [2.82, 8.09, 38.13], [7.83, 8.09, 37.77], [6.63, 9.33, 37.52], [7.21, 6.56, 37.21], [1.45, 8.38, 37.08], [4.2, 10.64, 37.03], [4.15, 7.88, 37.05], [5.12, 9.24, 36.62], [4.09, 6.49, 36.05], [7.1, 6.51, 35.5], [1.67, 8.13, 35.35], [2.6, 6.63, 35.11], [-0.03, 7.9, 34.93], [5.4, 9.19, 34.93], [5.45, 6.5, 35.0], [7.75, 10.72, 34.56], [2.51, 9.3, 34.39], [2.39, 5.38, 33.93], [7.02, 9.21, 34.34], [4.12, 9.21, 33.74], [5.04, 6.47, 33.33], [3.98, 10.74, 33.0], [4.57, 7.98, 32.62], [1.35, 5.72, 32.55], [7.06, 9.35, 32.57], [6.56, 6.52, 32.46], [7.72, 5.39, 32.93], [6.16, 8.1, 31.86], [6.23, 10.89, 50.93], [7.87, 2.69, 50.28], [6.55, 3.7, 50.78], [7.13, 1.07, 50.46], [1.39, 3.1, 50.63], [4.61, 5.22, 50.46], [3.97, 2.39, 50.1], [5.03, 3.62, 49.84], [4.1, 0.88, 49.33], [7.05, 0.94, 48.64], [2.36, 2.67, 49.38], [2.51, 0.98, 48.68], [7.79, 2.44, 48.48], [5.43, 3.73, 48.17], [5.41, 0.89, 48.16], [-0.04, 5.14, 48.16], [2.6, 3.84, 48.04], [1.68, 10.87, 47.75], [7.08, 3.73, 47.64], [4.07, 3.71, 47.11], [5.11, 0.91, 46.48], [4.14, 5.1, 46.09], [4.19, 2.32, 46.1], [1.44, 0.08, 46.01], [7.17, 3.8, 45.93], [6.63, 1.01, 45.62], [7.83, 10.86, 45.37], [2.82, 10.87, 45.01], [6.82, 2.55, 44.79], [3.84, 2.55, 44.43], [2.64, 3.79, 44.18], [3.18, 1.03, 43.87], [5.43, 2.85, 43.78], [0.22, 5.08, 43.69], [0.14, 2.33, 43.66], [1.14, 3.67, 43.28], [0.09, 0.91, 42.66], [3.11, 0.9, 42.14], [5.65, 2.51, 42.1], [6.5, 1.0, 41.88], [3.98, 2.31, 41.59], [1.46, 3.68, 41.57], [1.46, 0.9, 41.57], [3.98, 5.08, 41.55], [6.5, 3.77, 41.25], [5.65, 10.83, 41.03], [3.11, 3.67, 40.99], [0.09, 3.68, 40.48], [1.14, 0.9, 39.86], [0.14, 5.1, 39.48], [0.23, 2.31, 39.45], [5.43, 0.08, 39.35], [3.18, 3.8, 39.26], [2.63, 1.01, 38.95], [3.83, 10.86, 38.71], [6.82, 10.87, 38.34], [2.82, 2.55, 38.13], [7.83, 2.55, 37.77], [6.63, 3.79, 37.52], [7.2, 1.0, 37.2], [1.45, 2.82, 37.09], [4.19, 5.09, 37.04], [4.13, 2.32, 37.03], [5.11, 3.68, 36.66], [4.08, 0.93, 35.99], [7.09, 0.9, 35.47], [1.69, 2.49, 35.38], [2.61, 1.04, 35.05], [-0.01, 2.31, 34.99], [5.44, 3.67, 34.99], [5.44, 0.97, 34.94], [7.85, 5.19, 34.68], [2.53, 3.72, 34.48], [2.35, 10.98, 33.69], [7.08, 3.64, 34.5], [4.15, 3.64, 33.81], [5.06, 0.9, 33.23], [3.95, 5.21, 33.1], [4.59, 2.48, 32.65], [1.36, 0.29, 32.43], [7.15, 3.77, 32.76], [6.53, 0.99, 32.27], [7.8, 10.99, 32.75], [6.18, 2.65, 31.92]], "largest_force_eV_per_A": 0.057}, "notes_on_the_results": {"warnings": ["Alone, the slab of Si₃N₄ has states deep in its gap, as a face that isn't fully reconstructed does. Its bare levels, the dipole and the work may therefore be far from a real surface's, and so may the line-up where the crystals hardly bond."]}, "run_times": ["structure search with the learned potential PET-MAD and D3 (240 atoms): 1,071 s on 16 vCPUs (AMD EPYC).", "r²SCAN+rVV10 potentials and edges of a bulk crystal in our DFT code, 2 runs (12 to 28 atoms): 8 to 12 s each on 16 vCPUs (AMD EPYC).", "HSE06 band edges of a bulk crystal in our DFT code, 2 runs (12 to 28 atoms): 12 to 29 s each on 16 vCPUs (AMD EPYC).", "r²SCAN+rVV10 relaxation of a slab in our DFT code, 5 runs (72 to 240 atoms): 114 to 2,106 s each on 16 vCPUs (AMD EPYC, Intel Xeon).", "r²SCAN+rVV10 single point of a slab in our DFT code, 5 runs (72 to 240 atoms): 78 to 689 s each on 16 vCPUs (AMD EPYC, Intel Xeon)."]}